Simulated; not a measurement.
{"material": "P4/mbm V₃B₂(201) on P-4m2 InGaP₂(112) [zincblende (110)]", "family": "metals on semiconductors and insulators", "design": {"substrate": "InGaP2", "film": "V3B2", "fit": 1}, "method": "One abrupt interface between two stoichiometric slabs in vacuum, at 0 K, with the film strained to the substrate. Indices are on the axes of each space group's standard setting. Each crystal was relaxed beforehand in r²SCAN+rVV10 in VASP. The learned potential PET-MAD ranked its faces and endings, and with D3 chose the arrangement, and but for magnetic metals and some other magnets set the film's thinning and inner displacements and each slab's far face, which DFT holds as they are. r²SCAN+rVV10 in our DFT code (PAW, 480 eV, dipole correction) relaxed up to 6 Å on each side of the interface, and the same atoms of each slab alone, for up to three pairs of endings. The values are those of the pair with the highest work of separation less the cost of its two cuts, which is the potential's less what the bare slabs gain in DFT. Band edges are those of the unstrained bulk crystals in HSE06, plus any spin–orbit shift from r²SCAN in VASP, lined up by the atoms' potentials in each slab's middle, and followed to the interface along any field there.", "check_against_measurements": {"summary": "The barriers were compared with published measurements on 249 pairs, whatever face was measured and with a pair's two barriers related by its measured gap, and were 0.45 eV off for electrons and 0.53 for holes (root mean square), with the largest misses on wide gaps. Their differences between two substrates under one metal beat predicting none, though for electrons only narrowly without the gaps of over 5 eV, but those between two metals on one substrate didn't: they were 0.44 eV off against 0.38, though 70% of those measured at 0.2 eV or more had the right sign. The works were compared with those of 62 pairs, mostly from liquid drops on ceramics or glass and then raised by 28% (the median by which the solid metals' calculated surface energies exceed their liquids' measured surface tensions), and were 0.76 J/m² too high on average, most of all on nitrides, SiC and diamond, and their differences were worse than predicting none (1.04 against 0.54 J/m²). The dipole is unchecked. Where two metals' barriers were calculated to differ by 0.65 eV or more, the measured difference was typically a third of that, so a ranking of metals is the calculation's, and may not hold in real contacts. The 25 electron barriers that were calculated at 0.6 eV or less, with 1.5 eV or more for holes, were 0.5 eV too low on average. About a fifth of the library was added after this comparison: most of its magnets, ordered alloys and semimetals, every crystal of over 24 atoms, and those with Pr, Nd or a noble gas. Eleven electron barriers with those metals, seven of them Cr's, were then 0.77 eV off, or 0.43 without Cr on BN, which was 2.2 eV too low. Three more were stopped unfinished.", "properties": {"electron barrier": {"bar": "missed, with an error in a change of substrate of 0.63 eV, against a bar of 0.40 and 1.31 for predicting no change", "least_change_taken_as_resolved": "0.65 eV"}, "hole barrier": {"bar": "missed, with an error in a change of substrate of 0.80 eV, against a bar of 0.40 and 1.71 for predicting no change", "least_change_taken_as_resolved": "0.8 eV"}}, "failed": {"a barrier's change between two metals on one substrate": "an error of 0.44 eV, against a bar of 0.40 and 0.38 for predicting no change", "work of separation": "an error in a change of 1.04 J/m², against a bar of 0.45 and 0.54 for predicting no change"}}, "known_limit": "Against measurements of liquid metals on crystals with a gap, this method's works of separation did worse than predicting no change. They are those of ideal, clean faces, and can be many times the measured ones, above all on diamond, SiC and nitrides.", "warnings": ["InGaP₂ is a small ordered cell, which stands for a crystal whose mixed atoms are usually disordered. Its gap and band edges may differ from a random one's by a few tenths of an eV.", "Nothing tests how far the two crystals would react in time, or whether this interface could be grown. Other faces, endings or oxygen contents can give very different values."], "substrate": {"formula": "InGaP2", "space_group": "P-4m2", "lattice_lengths_A": [3.985, 3.985, 5.709], "face": "(112)", "cells_in_the_ending": 1, "outer_planes_before_relaxing": "InGaP₂, InGaP₂ at 2.1 Å", "on_the_relaxed_bare_face": "each element's outermost atom lies at a depth of 0.0 Å for P, 0.7 Å for In and 0.8 Å for Ga", "hse06_gap_eV": 1.78, "r2scan_rvv10_gap_without_spin_orbit_coupling_eV": 1.39, "spin_orbit_coupling_included": true, "bare_ionisation_energy_eV": 5.57, "bare_electron_affinity_eV": 3.79}, "film": {"formula": "V3B2", "space_group": "P4/mbm", "lattice_lengths_A": [5.698, 5.698, 3.003], "face": "(201)", "cells_in_the_ending": 1, "outer_planes_before_relaxing": "V₂B₂, V₄ at 0.6 Å, B₂ at 0.9 Å, V₂B₂ at 2.1 Å", "on_the_relaxed_bare_face": "each element's outermost atom lies at a depth of 0.0 Å for B and 0.2 Å for V", "note": "The lattice lengths are the unstrained crystal's, and the bare levels the strained film's.", "bare_work_function_eV": 4.58}, "fit": "1 cell of V₃B₂(201) on 1 of InGaP₂(112), with [010] along [1-10], in 45.2 Å² and 104 atoms; the film is strained by −1.1% and −3.1% in the plane and +0.9% along its normal", "values": {"electron_barrier_eV": 0.58, "hole_barrier_eV": 1.2, "work_of_separation_J_per_m2": 2.55, "shortest_distance_across_A": 1.96, "interface_dipole_eV": 0.21}, "standard_errors": {}, "definitions": {"electron_barrier_eV": "The substrate's conduction edge less the Fermi level.", "hole_barrier_eV": "The Fermi level less the substrate's valence edge.", "work_of_separation_J_per_m2": "The energy to part the interface into two relaxed slabs, with the film still strained.", "shortest_distance_across_A": "The shortest distance between an atom of the substrate and one of the film.", "interface_dipole_eV": "How far joining raises the film's levels against the substrate's, from where a common vacuum level puts them."}, "search": ["the learned potential PET-MAD, with D3's dispersion, relaxed 32 placings, and has a work of separation of 2.71 J/m² for this one", "InGaP₂ ends, before relaxing and in one cell of its face, in InGaP₂, InGaP₂ at 2.1 Å", "V₃B₂ ends, before relaxing and in one cell of its face, in V₂B₂, V₄ at 0.6 Å, B₂ at 0.9 Å, V₂B₂ at 2.1 Å", "InGaP₂'s indices are on its ordered cell's axes, and its (112) is the (110) face of its parent zincblende"], "other_endings": [], "bonding": "shortest distance across 1.96 Å (B–P, the film's atom first); contacts within 1.17 times their covalent radii and 0.7 Å of both atoms' shortest: B–P 2.2 per nm² at 1.96 Å, V–P 11.1 per nm² at 2.28–2.86 Å, B–In 4.4 per nm² at 2.56–2.57 Å, V–Ga 6.6 per nm² at 2.57–2.79 Å, V–In 6.6 per nm² at 2.72–2.98 Å", "structure": {"cell_A": [[5.635, 0.0, 0.0], [0.0, 8.022, 0.0], [0.0, 0.0, 48.0]], "symbols": "P In Ga P P In Ga P P In Ga P P In Ga P P In Ga P P In Ga P P In Ga P P In Ga P P In Ga P P In Ga P P In Ga P B B V V V V V V B B B B V V V V V V B B B B V V V V V V B B B B V V V V V V B B B B V V V V V V B B B B V V V V V V B B", "substrate_atoms": 44, "positions_from_the_learned_potential_A": [[4.18, 1.66, 7.37], [5.26, 3.82, 8.04], [5.23, 7.75, 8.1], [3.95, 5.89, 7.53], [1.4, 7.71, 9.59], [2.82, 1.78, 9.55], [2.81, 5.79, 9.62], [1.41, 3.87, 9.77], [4.22, 5.73, 11.57], [5.62, 7.84, 11.7], [5.62, 3.8, 11.69], [4.18, 1.89, 11.72], [1.41, 3.74, 13.59], [2.82, 5.83, 13.67], [2.82, 1.82, 13.67], [1.41, 7.92, 13.76], [4.23, 1.76, 15.59], [-0.0, 3.85, 15.68], [-0.0, 7.86, 15.68], [4.23, 5.95, 15.76], [1.41, 7.8, 17.6], [2.82, 1.87, 17.68], [2.82, 5.89, 17.68], [1.41, 3.97, 17.77], [4.23, 5.83, 19.6], [-0.0, 7.92, 19.69], [-0.0, 3.91, 19.69], [4.23, 1.99, 19.77], [1.41, 3.85, 21.61], [2.82, 5.94, 21.69], [2.82, 1.93, 21.69], [1.41, 0.01, 21.78], [4.22, 1.86, 23.65], [5.63, 3.96, 23.69], [5.63, 7.96, 23.65], [4.24, 6.06, 23.77], [1.34, 7.84, 25.58], [2.78, 1.91, 25.72], [2.9, 6.0, 25.69], [1.51, 4.1, 25.71], [4.13, 5.77, 27.75], [0.14, 0.1, 27.81], [0.58, 4.61, 27.77], [3.44, 1.35, 28.12], [4.34, 1.03, 40.63], [0.23, 5.04, 40.63], [5.44, 2.86, 40.42], [4.76, 6.87, 40.42], [3.73, 4.61, 40.29], [0.84, 0.6, 40.29], [1.83, 6.33, 39.85], [2.74, 2.32, 39.85], [3.06, 0.16, 39.89], [1.51, 4.17, 39.89], [4.31, 3.16, 38.6], [0.26, 7.17, 38.6], [5.51, 4.98, 38.41], [4.69, 0.97, 38.41], [3.69, 6.71, 38.18], [0.88, 2.7, 38.18], [1.89, 0.45, 37.87], [2.68, 4.46, 37.87], [3.07, 2.29, 37.68], [1.5, 6.31, 37.68], [4.31, 5.26, 36.53], [0.25, 1.24, 36.53], [5.5, 7.1, 36.36], [4.7, 3.09, 36.36], [3.69, 0.82, 36.07], [0.88, 4.83, 36.07], [1.88, 2.55, 35.78], [2.68, 6.57, 35.78], [3.07, 4.4, 35.62], [1.5, 0.39, 35.62], [4.32, 7.36, 34.45], [0.25, 3.35, 34.46], [5.5, 1.19, 34.3], [4.69, 5.2, 34.29], [3.69, 2.93, 34.0], [0.87, 6.93, 34.0], [1.88, 4.66, 33.7], [2.69, 0.65, 33.72], [3.07, 6.51, 33.54], [1.5, 2.5, 33.54], [4.32, 1.45, 32.39], [0.24, 5.46, 32.37], [5.5, 3.3, 32.22], [4.69, 7.3, 32.22], [3.69, 5.05, 31.88], [0.87, 1.02, 31.95], [1.88, 6.78, 31.65], [2.69, 2.77, 31.64], [3.09, 0.59, 31.48], [1.49, 4.6, 31.45], [4.31, 3.58, 30.26], [0.24, 7.57, 30.32], [5.53, 5.42, 30.14], [4.69, 1.43, 30.19], [3.67, 7.18, 29.71], [0.88, 3.11, 29.84], [1.9, 0.88, 29.73], [2.63, 4.92, 29.58], [3.05, 2.76, 29.42], [1.52, 6.76, 29.48]], "relaxed_positions_A": [[4.18, 1.66, 7.37], [5.26, 3.82, 8.04], [5.23, 7.75, 8.1], [3.95, 5.89, 7.53], [1.4, 7.71, 9.59], [2.82, 1.78, 9.55], [2.81, 5.79, 9.62], [1.41, 3.87, 9.77], [4.22, 5.73, 11.57], [5.62, 7.84, 11.7], [5.62, 3.8, 11.69], [4.18, 1.89, 11.72], [1.41, 3.74, 13.59], [2.82, 5.83, 13.67], [2.82, 1.82, 13.67], [1.41, 7.92, 13.76], [4.23, 1.76, 15.59], [0.0, 3.85, 15.68], [0.0, 7.86, 15.68], [4.23, 5.95, 15.76], [1.41, 7.8, 17.6], [2.82, 1.87, 17.68], [2.82, 5.89, 17.68], [1.41, 3.97, 17.77], [4.23, 5.83, 19.6], [0.0, 7.92, 19.69], [0.0, 3.91, 19.69], [4.23, 1.99, 19.77], [1.41, 3.85, 21.61], [2.82, 5.94, 21.69], [2.82, 1.93, 21.69], [1.41, 0.01, 21.78], [4.22, 1.86, 23.64], [5.63, 3.96, 23.7], [5.62, 7.96, 23.66], [4.24, 6.06, 23.76], [1.31, 7.86, 25.6], [2.77, 1.93, 25.72], [2.89, 6.04, 25.7], [1.51, 4.11, 25.7], [4.08, 5.7, 27.75], [0.16, 0.12, 27.84], [0.55, 4.56, 27.78], [3.45, 1.35, 28.12], [4.36, 1.02, 40.67], [0.25, 5.04, 40.67], [5.46, 2.86, 40.46], [4.78, 6.87, 40.46], [3.75, 4.61, 40.33], [0.86, 0.6, 40.33], [1.85, 6.32, 39.9], [2.75, 2.31, 39.9], [3.08, 0.16, 39.93], [1.53, 4.17, 39.93], [4.32, 3.15, 38.64], [0.28, 7.16, 38.64], [5.53, 4.97, 38.45], [4.71, 0.96, 38.45], [3.71, 6.71, 38.23], [0.89, 2.7, 38.22], [1.91, 0.45, 37.91], [2.69, 4.46, 37.91], [3.08, 2.29, 37.73], [1.52, 6.3, 37.73], [4.33, 5.25, 36.58], [0.27, 1.24, 36.58], [5.52, 7.1, 36.41], [4.72, 3.09, 36.41], [3.71, 0.81, 36.12], [0.89, 4.82, 36.11], [1.9, 2.55, 35.82], [2.7, 6.56, 35.82], [3.09, 4.4, 35.66], [1.52, 0.39, 35.66], [4.34, 7.36, 34.49], [0.27, 3.35, 34.49], [5.53, 1.19, 34.33], [4.71, 5.19, 34.33], [3.71, 2.93, 34.03], [0.89, 6.93, 34.04], [1.9, 4.66, 33.73], [2.71, 0.65, 33.75], [3.08, 6.51, 33.57], [1.52, 2.5, 33.57], [4.34, 1.45, 32.42], [0.26, 5.46, 32.41], [5.51, 3.3, 32.24], [4.72, 7.3, 32.24], [3.71, 5.05, 31.91], [0.89, 1.02, 31.98], [1.89, 6.78, 31.68], [2.72, 2.76, 31.66], [3.11, 0.58, 31.52], [1.51, 4.6, 31.48], [4.33, 3.59, 30.28], [0.25, 7.57, 30.35], [5.56, 5.42, 30.18], [4.72, 1.42, 30.2], [3.68, 7.18, 29.71], [0.91, 3.09, 29.85], [1.94, 0.87, 29.76], [2.65, 4.92, 29.59], [3.1, 2.76, 29.43], [1.53, 6.75, 29.51]], "largest_force_eV_per_A": 0.031}, "run_times": ["structure search with the learned potential PET-MAD and D3 (104 atoms): 277 s on 16 vCPUs (Intel Xeon).", "r²SCAN+rVV10 potentials and edges of a bulk crystal in our DFT code (4 atoms): 5 s on 16 vCPUs (AMD EPYC).", "HSE06 band edges of a bulk crystal in our DFT code (4 atoms): 8 s on 16 vCPUs (AMD EPYC).", "r²SCAN+rVV10 relaxation of a slab in our DFT code, 3 runs (44 to 104 atoms): 45 to 178 s each on 16 vCPUs (AMD EPYC, Intel Xeon).", "r²SCAN+rVV10 single point of a slab in our DFT code, 3 runs (44 to 104 atoms): 34 to 190 s each on 16 vCPUs (AMD EPYC, Intel Xeon)."]}